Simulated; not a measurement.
{"material": "Fm-3m ThGe(100) on Fm-3m K₂SnCl₆(100)", "family": "metals on semiconductors and insulators", "design": {"substrate": "K2SnCl6", "film": "ThGe", "fit": 1}, "method": "One abrupt interface between two stoichiometric slabs in vacuum, at 0 K, with the film strained to the substrate. Indices are on the axes of each space group's standard setting. Each crystal was relaxed beforehand in r²SCAN+rVV10 in VASP. The learned potential PET-MAD ranked its faces and endings, and with D3 chose the arrangement, and but for magnetic metals and some other magnets set the film's thinning and inner displacements and each slab's far face, which DFT holds as they are. r²SCAN+rVV10 in our DFT code (PAW, 480 eV, dipole correction) relaxed up to 6 Å on each side of the interface, and the same atoms of each slab alone, for up to three pairs of endings. The values are those of the pair with the highest work of separation less the cost of its two cuts, which is the potential's less what the bare slabs gain in DFT. Band edges are those of the unstrained bulk crystals in HSE06, plus any spin–orbit shift from r²SCAN in VASP, lined up by the atoms' potentials in each slab's middle, and followed to the interface along any field there.", "check_against_measurements": {"summary": "The barriers were compared with published measurements on 249 pairs, whatever face was measured and with a pair's two barriers related by its measured gap, and were 0.45 eV off for electrons and 0.53 for holes (root mean square), with the largest misses on wide gaps. Their differences between two substrates under one metal beat predicting none, though for electrons only narrowly without the gaps of over 5 eV, but those between two metals on one substrate didn't: they were 0.44 eV off against 0.38, though 70% of those measured at 0.2 eV or more had the right sign. The works were compared with those of 62 pairs, mostly from liquid drops on ceramics or glass and then raised by 28% (the median by which the solid metals' calculated surface energies exceed their liquids' measured surface tensions), and were 0.76 J/m² too high on average, most of all on nitrides, SiC and diamond, and their differences were worse than predicting none (1.04 against 0.54 J/m²). The dipole is unchecked. Where two metals' barriers were calculated to differ by 0.65 eV or more, the measured difference was typically a third of that, so a ranking of metals is the calculation's, and may not hold in real contacts. The 25 electron barriers that were calculated at 0.6 eV or less, with 1.5 eV or more for holes, were 0.5 eV too low on average. About a fifth of the library was added after this comparison: most of its magnets, ordered alloys and semimetals, every crystal of over 24 atoms, and those with Pr, Nd or a noble gas. Eleven electron barriers with those metals, seven of them Cr's, were then 0.77 eV off, or 0.43 without Cr on BN, which was 2.2 eV too low. Three more were stopped unfinished.", "properties": {"electron barrier": {"bar": "missed, with an error in a change of substrate of 0.63 eV, against a bar of 0.40 and 1.31 for predicting no change", "least_change_taken_as_resolved": "0.65 eV"}, "hole barrier": {"bar": "missed, with an error in a change of substrate of 0.80 eV, against a bar of 0.40 and 1.71 for predicting no change", "least_change_taken_as_resolved": "0.8 eV"}}, "failed": {"a barrier's change between two metals on one substrate": "an error of 0.44 eV, against a bar of 0.40 and 0.38 for predicting no change", "work of separation": "an error in a change of 1.04 J/m², against a bar of 0.45 and 0.54 for predicting no change"}}, "known_limit": "Against measurements of liquid metals on crystals with a gap, this method's works of separation did worse than predicting no change. They are those of ideal, clean faces, and can be many times the measured ones, above all on diamond, SiC and nitrides. Our DFT code often warns that a k-mesh, which is shifted off Γ, lacks the crystal's symmetry. For 107 bulk crystals with that warning, the HSE06 gaps were within 0.1 eV of VASP's. Its effect on the slabs is untested.", "warnings": ["Nothing tests how far the two crystals would react in time, or whether this interface could be grown. Other faces, endings or oxygen contents can give very different values."], "caution": "Some of these results are doubtful; see the notes after them.", "substrate": {"formula": "K2SnCl6", "space_group": "Fm-3m", "lattice_lengths_A": [9.881, 9.881, 9.881], "face": "(100)", "cells_in_the_ending": 1, "outer_planes_before_relaxing": "KCl, SnCl₄ at 2.5 Å (the cut goes through a plane of K₂Cl₂, and leaves it partly filled, with KCl)", "on_the_relaxed_bare_face": "each element's outermost atom lies at a depth of 0.0 Å for Cl, 0.6 Å for K and 2.5 Å for Sn", "hse06_gap_eV": 3.7, "r2scan_rvv10_gap_without_spin_orbit_coupling_eV": 2.86, "spin_orbit_coupling_included": true, "bare_ionisation_energy_eV": 6.92, "bare_electron_affinity_eV": 3.22}, "film": {"formula": "ThGe", "space_group": "Fm-3m", "lattice_lengths_A": [6.074, 6.074, 6.074], "face": "(100)", "cells_in_the_ending": 1, "outer_planes_before_relaxing": "ThGe, ThGe at 3.0 Å", "on_the_relaxed_bare_face": "each element's outermost atom lies at a depth of 0.0 Å for Ge and 0.1 Å for Th", "note": "The lattice lengths are the unstrained crystal's, and the bare levels the strained film's.", "bare_work_function_eV": 3.97}, "fit": "5 cells of ThGe(100) on 2 of K₂SnCl₆(100), with [031] along [001], in 97.6 Å² and 112 atoms; the film is strained by +2.9% and +2.9% in the plane and −0.5% along its normal", "values": {"electron_barrier_eV": 0.2, "hole_barrier_eV": 3.49, "work_of_separation_J_per_m2": 0.27, "shortest_distance_across_A": 2.9, "interface_dipole_eV": 0.55}, "standard_errors": {"electron_barrier_eV": 0.2, "hole_barrier_eV": 0.2, "interface_dipole_eV": 0.2}, "definitions": {"electron_barrier_eV": "The substrate's conduction edge less the Fermi level.", "hole_barrier_eV": "The Fermi level less the substrate's valence edge.", "work_of_separation_J_per_m2": "The energy to part the interface into two relaxed slabs, with the film still strained.", "shortest_distance_across_A": "The shortest distance between an atom of the substrate and one of the film.", "interface_dipole_eV": "How far joining raises the film's levels against the substrate's, from where a common vacuum level puts them.", "standard_errors": "Rough allowances for tied endings, a field in a slab, charge in r²SCAN's bands or a semimetal's gap on the k-mesh. They aren't statistical, and leave out the method's own error."}, "search": ["the learned potential PET-MAD, with D3's dispersion, relaxed 32 placings, and has a work of separation of 0.36 J/m² for this one", "K₂SnCl₆ ends, before relaxing and in one cell of its face, in KCl, SnCl₄ at 2.5 Å (the cut goes through a plane of K₂Cl₂, and leaves it partly filled, with KCl)", "ThGe ends, before relaxing and in one cell of its face, in ThGe, ThGe at 3.0 Å"], "other_endings": [], "bonding": "shortest distance across 2.90 Å (Th–Cl, the film's atom first); contacts within 1.17 times their covalent radii and 0.7 Å of both atoms' shortest: Th–Cl 2.0 per nm² at 2.90–3.07 Å, Ge–K 1.0 per nm² at 3.73 Å, Th–K 2.0 per nm² at 4.05–4.20 Å", "structure": {"cell_A": [[6.987, 6.987, 0.0], [-6.987, 6.987, 0.0], [0.0, 0.0, 46.08]], "symbols": "K Cl Sn Cl Cl Cl Cl Cl K K Cl Sn Cl Cl Cl Cl Cl K K Cl Sn Cl Cl Cl Cl Cl K K Cl Sn Cl Cl Cl Cl Cl K K Cl Sn Cl Cl Cl Cl Cl K K Cl Sn Cl Cl Cl Cl Cl K K Cl Sn Cl Cl Cl Cl Cl K K Cl Sn Cl Cl Cl Cl Cl K Th Ge Th Ge Th Ge Th Ge Th Ge Th Ge Th Ge Th Ge Th Ge Th Ge Th Ge Th Ge Th Ge Th Ge Th Ge Th Ge Th Ge Th Ge Th Ge Th Ge", "substrate_atoms": 72, "positions_from_the_learned_potential_A": [[-3.55, 6.99, 7.69], [3.45, 3.49, 7.11], [-3.49, 10.48, 9.56], [1.78, 5.22, 9.64], [-1.77, 8.74, 9.58], [-5.21, 8.75, 9.64], [5.21, 5.22, 9.57], [-3.45, 10.48, 12.01], [0.01, 3.49, 12.06], [-3.49, 6.99, 12.15], [6.98, 6.99, 12.12], [0.0, 0.0, 14.56], [-1.72, 8.71, 14.56], [1.72, 5.26, 14.56], [5.26, 5.26, 14.56], [1.72, 1.72, 14.56], [0.0, 0.0, 17.0], [-3.49, 6.99, 17.03], [-0.0, 10.48, 17.03], [-3.49, 10.48, 17.07], [3.49, 3.49, 19.5], [1.77, 5.22, 19.5], [-1.77, 8.76, 19.5], [1.77, 1.77, 19.5], [5.22, 5.22, 19.5], [-3.41, 10.44, 21.97], [-0.01, 3.47, 21.78], [-3.49, 6.99, 21.85], [0.11, 13.76, 22.02], [0.0, 0.01, 24.41], [-1.71, 8.47, 25.29], [1.72, 5.27, 24.12], [-1.67, 12.23, 24.67], [1.71, 1.75, 24.41], [0.53, 6.23, 27.16], [-0.05, 3.42, 26.27], [3.43, 6.99, 7.69], [3.45, 10.47, 7.11], [-3.49, 3.49, 9.56], [-5.21, 5.22, 9.64], [5.21, 8.74, 9.58], [1.77, 8.75, 9.64], [-1.77, 5.22, 9.57], [-3.45, 3.5, 12.01], [0.01, 10.48, 12.06], [3.5, 6.99, 12.15], [-0.01, 6.99, 12.12], [0.0, 6.99, 14.56], [5.26, 8.71, 14.56], [-5.26, 5.26, 14.56], [-1.72, 5.26, 14.56], [1.72, 8.71, 14.56], [0.0, 6.99, 17.0], [3.49, 6.99, 17.03], [-0.0, 3.49, 17.03], [-3.49, 3.49, 17.07], [3.49, 10.48, 19.5], [1.77, 12.2, 19.5], [-1.77, 1.77, 19.5], [1.77, 8.76, 19.5], [-1.77, 5.22, 19.5], [3.42, 10.5, 21.97], [-0.01, 10.54, 21.71], [3.46, 7.0, 21.82], [-0.18, 7.4, 22.17], [0.03, 6.96, 24.52], [5.25, 8.68, 24.21], [-5.22, 5.39, 24.86], [-1.68, 5.22, 24.42], [1.74, 8.66, 24.84], [-0.32, 0.49, 27.1], [0.08, 10.58, 26.61], [3.7, 6.86, 38.81], [2.3, 9.65, 38.97], [2.3, 9.65, 35.9], [3.69, 6.86, 35.9], [3.69, 6.86, 32.93], [2.3, 9.67, 32.91], [2.32, 9.64, 30.02], [3.69, 6.86, 29.89], [0.9, 12.44, 38.81], [-0.49, 1.27, 38.97], [-0.49, 1.27, 35.9], [0.9, 12.45, 35.9], [0.9, 12.46, 32.91], [-0.49, 1.27, 32.87], [-0.49, 1.22, 29.84], [0.93, 12.35, 29.86], [2.3, 2.66, 38.81], [0.9, 5.46, 38.97], [0.9, 5.46, 35.9], [2.3, 2.67, 35.9], [2.28, 2.67, 32.89], [0.89, 5.47, 32.87], [0.89, 5.5, 29.85], [2.28, 2.68, 29.82], [-0.49, 8.25, 38.81], [-1.89, 11.05, 38.97], [-1.89, 11.05, 35.9], [-0.5, 8.26, 35.9], [-0.49, 8.25, 32.91], [-1.91, 11.06, 32.92], [-1.94, 11.08, 30.05], [-0.53, 8.39, 29.87], [-1.89, 4.06, 38.81], [-3.29, 6.86, 38.97], [-3.29, 6.86, 35.9], [-1.9, 4.07, 35.9], [-1.87, 4.06, 32.88], [-3.29, 6.86, 32.87], [-3.29, 6.87, 29.96], [-1.89, 4.05, 29.81]], "relaxed_positions_A": [[-3.55, 6.99, 7.69], [3.45, 3.49, 7.11], [-3.49, 10.48, 9.56], [1.78, 5.22, 9.64], [-1.77, 8.74, 9.58], [-5.21, 8.75, 9.64], [5.21, 5.22, 9.57], [-3.45, 10.48, 12.01], [0.01, 3.49, 12.06], [-3.49, 6.99, 12.15], [6.98, 6.99, 12.12], [0.0, 0.0, 14.56], [-1.72, 8.71, 14.56], [1.72, 5.26, 14.56], [5.26, 5.26, 14.56], [1.72, 1.72, 14.56], [0.0, 0.0, 17.0], [-3.49, 6.99, 17.03], [0.0, 10.48, 17.03], [-3.49, 10.48, 17.07], [3.49, 3.49, 19.5], [1.77, 5.22, 19.5], [-1.77, 8.76, 19.5], [1.77, 1.77, 19.5], [5.22, 5.22, 19.5], [-3.41, 10.44, 21.94], [-0.02, 3.46, 21.9], [-3.54, 6.98, 22.07], [0.07, 13.89, 21.96], [-0.0, 0.06, 24.4], [-1.69, 8.44, 25.51], [1.7, 5.34, 23.95], [-1.63, 12.2, 24.46], [1.69, 1.82, 24.33], [0.68, 6.18, 27.02], [-0.1, 3.35, 26.33], [3.43, 6.99, 7.69], [3.45, 10.47, 7.11], [-3.49, 3.49, 9.56], [-5.21, 5.22, 9.64], [5.21, 8.74, 9.58], [1.77, 8.75, 9.64], [-1.77, 5.22, 9.57], [-3.45, 3.5, 12.01], [0.01, 10.48, 12.06], [3.5, 6.99, 12.15], [-0.01, 6.99, 12.12], [0.0, 6.99, 14.56], [5.26, 8.71, 14.56], [-5.26, 5.26, 14.56], [-1.72, 5.26, 14.56], [1.72, 8.71, 14.56], [0.0, 6.99, 17.0], [3.49, 6.99, 17.03], [0.0, 3.49, 17.03], [-3.49, 3.49, 17.07], [3.49, 10.48, 19.5], [1.77, 12.2, 19.5], [-1.77, 1.77, 19.5], [1.77, 8.76, 19.5], [-1.77, 5.22, 19.5], [3.44, 10.5, 21.95], [0.02, 10.64, 21.89], [3.52, 7.02, 21.95], [-0.37, 7.54, 22.29], [0.02, 6.97, 24.63], [5.21, 8.7, 24.22], [-5.18, 5.42, 24.59], [-1.67, 5.22, 24.45], [1.71, 8.71, 24.79], [-0.14, 0.25, 26.94], [0.15, 10.73, 26.54], [3.67, 6.82, 38.74], [2.27, 9.62, 38.9], [2.27, 9.62, 35.83], [3.66, 6.82, 35.83], [3.67, 6.82, 32.83], [2.28, 9.62, 32.86], [2.29, 9.6, 29.96], [3.68, 6.82, 29.83], [0.87, 12.41, 38.74], [-0.52, 1.23, 38.9], [-0.52, 1.23, 35.83], [0.87, 12.41, 35.83], [0.87, 12.41, 32.83], [-0.52, 1.22, 32.82], [-0.53, 1.18, 29.85], [0.9, 12.31, 29.83], [2.27, 2.63, 38.74], [0.87, 5.42, 38.9], [0.87, 5.42, 35.83], [2.27, 2.63, 35.83], [2.25, 2.63, 32.81], [0.87, 5.43, 32.83], [0.87, 5.47, 29.83], [2.24, 2.64, 29.77], [-0.52, 8.22, 38.74], [-1.92, 11.01, 38.9], [-1.92, 11.01, 35.83], [-0.53, 8.22, 35.83], [-0.52, 8.21, 32.83], [-1.93, 11.01, 32.87], [-1.96, 11.01, 29.99], [-0.56, 8.32, 29.83], [-1.92, 4.03, 38.74], [-3.32, 6.82, 38.9], [-3.32, 6.82, 35.83], [-1.93, 4.03, 35.83], [-1.91, 4.02, 32.8], [-3.32, 6.82, 32.82], [-3.32, 6.83, 29.89], [-1.9, 4.0, 29.75]], "largest_force_eV_per_A": 0.043}, "notes_on_the_results": {"warnings": ["K₂SnCl₆'s bare levels, and so the dipole, are those of its partly filled plane, and may be far from a real surface's. So may the line-up, where the crystals hardly bond.", "The Fermi level has reached r²SCAN's own conduction band, whose carriers hold it back, so the barriers are less sure. The edges are read just behind the relaxed atoms."]}, "run_times": ["structure search with the learned potential PET-MAD and D3 (112 atoms): 323 s on 16 vCPUs (AMD EPYC).", "r²SCAN+rVV10 potentials and edges of a bulk crystal in our DFT code (9 atoms): 5 s on 16 vCPUs (AMD EPYC).", "HSE06 band edges of a bulk crystal in our DFT code (9 atoms): 8 s on 16 vCPUs (AMD EPYC).", "r²SCAN+rVV10 relaxation of a slab in our DFT code, 3 runs (40 to 112 atoms): 28 to 1,171 s each on 16 vCPUs (AMD EPYC, Intel Xeon).", "r²SCAN+rVV10 single point of a slab in our DFT code, 3 runs (40 to 112 atoms): 32 to 258 s each on 16 vCPUs (AMD EPYC)."]}